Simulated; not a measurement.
{"material": "P4/nmm LiOH(001) on Fd-3m Si(100)", "family": "junctions of semiconductors and insulators", "design": {"substrate": "Si", "film": "LiOH", "fit": 1}, "method": "One abrupt interface between two stoichiometric slabs in vacuum, at 0 K, with the film strained to the substrate. Indices are on the axes of each space group's standard setting. Each crystal was relaxed beforehand in r²SCAN+rVV10 in VASP. The learned potential PET-MAD ranked its faces and endings, and with D3 chose the arrangement, and but for magnetic metals and some other magnets set the film's thinning and inner displacements and each slab's far face, which DFT holds as they are. r²SCAN+rVV10 in our DFT code (PAW, 480 eV, dipole correction) relaxed up to 6 Å on each side of the interface, and the same atoms of each slab alone, for up to three pairs of endings. The values are those of the pair with the highest work of separation less the cost of its two cuts, which is the potential's less what the bare slabs gain in DFT. Band edges are those of the unstrained bulk crystals in HSE06, plus any spin–orbit shift from r²SCAN in VASP, lined up by the atoms' potentials in each slab's middle, and followed to the interface along any field there.", "check_against_measurements": {"summary": "The valence offsets were compared with published measurements on 103 pairs, whatever face was measured, and the conduction offsets on 40, many of them derived from measured gaps. They were 0.91 and 0.93 eV off (root mean square). Half of the valence offsets were within 0.38 eV, but 19 missed by over 1 eV, and the worst by 3.9 eV. Sorted afterwards, those with a face that is said to be made neutral by a partly filled plane, or with a warning of a field, did no better than predicting no change, and those with a gap of over 6 eV were about 1.2 eV off. The work and the dipole are unchecked. About a fifth of the library was added after this comparison: most of its magnets, ordered alloys and semimetals, every crystal of over 24 atoms, and those with Pr, Nd or a noble gas.", "properties": {"valence offset": {"bar": "missed, with a mean error in a change of 0.92 eV, against a bar of 0.35 and 1.76 for predicting no change", "least_change_taken_as_resolved": "0.95 eV"}, "conduction offset": {"bar": "missed, with a mean error in a change of 0.70 eV, against a bar of 0.35 and 1.42 for predicting no change", "least_change_taken_as_resolved": "0.95 eV"}}}, "known_limit": "Our DFT code often warns that a k-mesh, which is shifted off Γ, lacks the crystal's symmetry. For 107 bulk crystals with that warning, the HSE06 gaps were within 0.1 eV of VASP's. Its effect on the slabs is untested.", "warnings": ["Nothing tests how far the two crystals would react in time, or whether this interface could be grown. Other faces, endings or oxygen contents can give very different values."], "substrate": {"formula": "Si", "space_group": "Fd-3m", "lattice_lengths_A": [5.431, 5.431, 5.431], "face": "(100)", "cells_in_the_ending": 1, "outer_planes_before_relaxing": "Si, Si at 1.4 Å, Si at 2.7 Å", "hse06_gap_eV": 1.12, "r2scan_rvv10_gap_without_spin_orbit_coupling_eV": 0.72, "spin_orbit_coupling_included": false, "bare_ionisation_energy_eV": 5.37, "bare_electron_affinity_eV": 4.25}, "film": {"formula": "LiOH", "space_group": "P4/nmm", "lattice_lengths_A": [3.505, 3.505, 4.086], "face": "(001)", "cells_in_the_ending": 1, "outer_planes_before_relaxing": "H, O at 1.0 Å, Li₂ at 1.8 Å, O at 2.6 Å", "on_the_relaxed_bare_face": "each element's outermost atom lies at a depth of 0.0 Å for H, 1.0 Å for O and 1.8 Å for Li", "note": "The lattice lengths are the unstrained crystal's, and the bare levels the strained film's.", "hse06_gap_eV": 6.19, "r2scan_rvv10_gap_without_spin_orbit_coupling_eV": 4.93, "spin_orbit_coupling_included": false, "bare_ionisation_energy_eV": 6.0, "bare_electron_affinity_eV": -0.19}, "fit": "5 cells of LiOH(001) on 4 of Si(100), with [2-10] along [011], in 59.0 Å² and 226 atoms; the film is strained by −2.0% and −2.0% in the plane and +1.8% along its normal", "values": {"valence_offset_eV": -1.41, "conduction_offset_eV": 3.66, "work_of_separation_J_per_m2": 0.2, "shortest_distance_across_A": 2.48, "interface_dipole_eV": -0.78, "alignment": "straddling (type I), with the lower conduction edge in Si and the higher valence edge in Si"}, "standard_errors": {}, "definitions": {"valence_offset_eV": "The film's valence edge less the substrate's.", "conduction_offset_eV": "The film's conduction edge less the substrate's.", "work_of_separation_J_per_m2": "The energy to part the interface into two relaxed slabs, with the film still strained.", "shortest_distance_across_A": "The shortest distance between an atom of the substrate and one of the film.", "interface_dipole_eV": "How far joining raises the film's levels against the substrate's, from where a common vacuum level puts them."}, "search": ["the learned potential PET-MAD, with D3's dispersion, relaxed 32 placings, and has a work of separation of 0.27 J/m² for this one", "Si ends, before relaxing and in one cell of its face, in Si, Si at 1.4 Å, Si at 2.7 Å", "LiOH ends, before relaxing and in one cell of its face, in H, O at 1.0 Å, Li₂ at 1.8 Å, O at 2.6 Å", "the far face of Si, away from the interface, is capped with hydrogen, which the count of atoms includes"], "other_endings": [], "bonding": "shortest distance across 2.48 Å (H–Si, the film's atom first); contacts within 1.17 times their covalent radii and 0.7 Å of both atoms' shortest: none", "structure": {"cell_A": [[7.681, 0.0, 0.0], [0.0, 7.681, 0.0], [0.0, 0.0, 60.48]], "symbols": "Si Si Si Si Si Si Si Si Si Si Si Si Si Si Si Si Si H H Si Si Si Si Si Si Si Si Si Si Si Si Si Si Si Si Si H H Si Si Si Si Si Si Si Si Si Si Si Si Si Si Si Si Si H H Si Si Si Si Si Si Si Si Si Si Si Si Si Si Si Si Si H H H O Li Li O H H O Li Li O H H O Li Li O H H O Li Li O H H O Li Li O H H O Li Li O H H O Li Li O H H O Li Li O H H O Li Li O H H O Li Li O H H O Li Li O H H O Li Li O H H O Li Li O H H O Li Li O H H O Li Li O H H O Li Li O H H O Li Li O H H O Li Li O H H O Li Li O H H O Li Li O H H O Li Li O H H O Li Li O H H O Li Li O H H O Li Li O H H O Li Li O H", "substrate_atoms": 76, "positions_from_the_learned_potential_A": [[1.92, 2.22, 9.05], [7.68, 1.9, 10.34], [0.0, 7.66, 11.7], [1.92, 0.0, 13.05], [1.92, 1.92, 14.41], [0.0, 1.92, 15.77], [0.0, 0.0, 17.12], [1.92, 0.0, 18.48], [1.92, 1.92, 19.84], [0.0, 1.92, 21.2], [0.0, 0.0, 22.55], [1.92, 0.0, 23.91], [1.92, 1.92, 25.27], [7.68, 1.92, 26.56], [7.68, 7.68, 27.87], [1.82, 7.62, 29.37], [0.99, 1.93, 30.22], [1.91, 3.69, 8.83], [1.92, 1.66, 7.68], [1.92, 6.06, 9.05], [7.68, 5.74, 10.34], [0.0, 3.82, 11.7], [1.92, 3.84, 13.05], [1.92, 5.76, 14.41], [0.0, 5.76, 15.77], [0.0, 3.84, 17.12], [1.92, 3.84, 18.48], [1.92, 5.76, 19.84], [0.0, 5.76, 21.2], [0.0, 3.84, 22.55], [1.92, 3.84, 23.91], [1.92, 5.76, 25.27], [0.0, 5.76, 26.56], [7.68, 3.84, 27.88], [1.82, 3.92, 29.37], [1.26, 5.77, 30.74], [1.91, 7.53, 8.83], [1.92, 5.5, 7.68], [5.76, 2.22, 9.05], [3.84, 1.9, 10.34], [3.84, 7.66, 11.7], [5.76, 0.0, 13.05], [5.76, 1.92, 14.41], [3.84, 1.92, 15.77], [3.84, 0.0, 17.12], [5.76, 0.0, 18.48], [5.76, 1.92, 19.84], [3.84, 1.92, 21.2], [3.84, 0.0, 22.55], [5.76, 0.0, 23.91], [5.76, 1.92, 25.27], [3.84, 1.92, 26.7], [3.84, 7.68, 28.11], [5.86, 0.06, 29.37], [6.4, 1.9, 30.75], [5.75, 3.69, 8.83], [5.76, 1.66, 7.68], [5.76, 6.06, 9.05], [3.84, 5.74, 10.34], [3.84, 3.82, 11.7], [5.76, 3.84, 13.05], [5.76, 5.76, 14.41], [3.84, 5.76, 15.77], [3.84, 3.84, 17.12], [5.76, 3.84, 18.48], [5.76, 5.76, 19.84], [3.84, 5.76, 21.2], [3.84, 3.84, 22.55], [5.76, 3.84, 23.91], [5.76, 5.76, 25.27], [3.84, 5.76, 26.7], [3.84, 3.84, 28.11], [5.85, 3.75, 29.38], [6.67, 5.75, 30.22], [5.75, 7.53, 8.83], [5.76, 5.5, 7.68], [3.83, 0.01, 52.8], [3.83, 0.02, 51.85], [3.06, 1.55, 50.98], [2.29, 6.93, 50.98], [1.53, 0.78, 50.11], [1.52, 0.78, 49.15], [3.82, 0.01, 48.65], [3.82, 0.02, 47.69], [3.06, 1.55, 46.82], [2.29, 6.93, 46.82], [1.52, 0.78, 45.95], [1.52, 0.78, 44.99], [3.82, 0.02, 44.5], [3.82, 0.02, 43.53], [3.06, 1.55, 42.66], [2.29, 6.93, 42.66], [1.52, 0.78, 41.79], [1.52, 0.78, 40.83], [3.82, 0.02, 40.34], [3.82, 0.02, 39.38], [3.06, 1.55, 38.51], [2.29, 6.93, 38.5], [1.52, 0.78, 37.63], [1.53, 0.77, 36.67], [3.8, 7.68, 36.24], [3.83, 0.02, 35.28], [3.09, 1.52, 34.3], [2.27, 6.92, 34.48], [1.54, 0.73, 33.47], [1.58, 0.45, 32.56], [5.37, 4.62, 52.8], [5.37, 4.62, 51.85], [4.6, 6.16, 50.98], [3.83, 3.86, 50.98], [3.07, 5.39, 50.11], [3.05, 5.39, 49.15], [5.35, 4.62, 48.65], [5.36, 4.62, 47.69], [4.59, 6.16, 46.82], [3.82, 3.86, 46.82], [3.06, 5.39, 45.95], [3.06, 5.39, 44.99], [5.36, 4.63, 44.5], [5.36, 4.62, 43.53], [4.59, 6.16, 42.66], [3.82, 3.86, 42.66], [3.06, 5.39, 41.79], [3.06, 5.39, 40.83], [5.36, 4.63, 40.34], [5.36, 4.62, 39.38], [4.59, 6.16, 38.51], [3.82, 3.86, 38.5], [3.06, 5.39, 37.63], [3.05, 5.37, 36.67], [5.33, 4.73, 36.16], [5.37, 4.68, 35.2], [4.57, 6.2, 34.29], [3.83, 3.86, 34.3], [3.01, 5.42, 33.58], [2.76, 5.48, 32.65], [0.76, 6.15, 52.8], [0.76, 6.16, 51.85], [7.67, 0.02, 50.98], [6.9, 5.39, 50.98], [6.14, 6.93, 50.11], [6.13, 6.92, 49.15], [0.74, 6.16, 48.65], [0.75, 6.16, 47.69], [7.66, 0.02, 46.82], [6.9, 5.39, 46.82], [6.13, 6.93, 45.95], [6.13, 6.93, 44.99], [0.75, 6.16, 44.5], [0.75, 6.16, 43.53], [7.66, 0.02, 42.66], [6.9, 5.39, 42.66], [6.13, 6.93, 41.79], [6.13, 6.93, 40.83], [0.75, 6.16, 40.34], [0.75, 6.16, 39.38], [7.66, 0.02, 38.51], [6.9, 5.39, 38.5], [6.13, 6.93, 37.63], [6.1, 6.93, 36.67], [0.57, 6.16, 36.21], [0.69, 6.17, 35.26], [7.67, 0.03, 34.35], [6.88, 5.43, 34.27], [6.12, 7.0, 33.48], [6.06, 7.31, 32.57], [2.3, 3.08, 52.8], [2.3, 3.09, 51.85], [1.53, 4.62, 50.98], [0.76, 2.32, 50.98], [7.67, 3.86, 50.11], [7.66, 3.85, 49.15], [2.28, 3.09, 48.65], [2.29, 3.09, 47.69], [1.52, 4.62, 46.82], [0.75, 2.32, 46.82], [7.67, 3.86, 45.95], [7.67, 3.86, 44.99], [2.29, 3.09, 44.5], [2.29, 3.09, 43.53], [1.52, 4.62, 42.66], [0.75, 2.32, 42.66], [7.67, 3.86, 41.79], [7.67, 3.86, 40.83], [2.29, 3.09, 40.34], [2.29, 3.09, 39.38], [1.52, 4.62, 38.51], [0.75, 2.32, 38.5], [7.67, 3.86, 37.63], [7.66, 3.85, 36.67], [2.29, 2.97, 36.16], [2.3, 3.04, 35.2], [1.5, 4.62, 34.43], [0.78, 2.3, 34.26], [7.67, 3.86, 33.52], [0.0, 3.88, 32.56], [6.9, 1.55, 52.8], [6.9, 1.55, 51.85], [6.14, 3.09, 50.98], [5.37, 0.78, 50.98], [4.6, 2.32, 50.11], [4.59, 2.31, 49.15], [6.89, 1.55, 48.65], [6.9, 1.55, 47.69], [6.13, 3.09, 46.82], [5.36, 0.78, 46.82], [4.59, 2.32, 45.95], [4.59, 2.32, 44.99], [6.9, 1.55, 44.5], [6.9, 1.55, 43.53], [6.13, 3.09, 42.66], [5.36, 0.78, 42.66], [4.59, 2.32, 41.79], [4.59, 2.32, 40.83], [6.9, 1.55, 40.34], [6.9, 1.55, 39.38], [6.13, 3.09, 38.51], [5.36, 0.78, 38.5], [4.59, 2.32, 37.63], [4.58, 2.33, 36.67], [7.07, 1.57, 36.22], [6.98, 1.56, 35.26], [6.16, 3.11, 34.42], [5.39, 0.81, 34.51], [4.65, 2.3, 33.58], [4.9, 2.21, 32.66]], "relaxed_positions_A": [[1.92, 2.22, 9.05], [7.68, 1.9, 10.34], [0.0, 7.66, 11.7], [1.92, 0.0, 13.05], [1.92, 1.92, 14.41], [0.0, 1.92, 15.77], [0.0, 0.0, 17.12], [1.92, 0.0, 18.48], [1.92, 1.92, 19.84], [0.0, 1.92, 21.2], [0.0, 0.0, 22.55], [1.92, 0.0, 23.91], [1.92, 1.92, 25.27], [7.67, 1.93, 26.57], [7.68, 7.68, 27.89], [1.83, 7.6, 29.39], [0.98, 1.93, 30.21], [1.91, 3.69, 8.83], [1.92, 1.66, 7.68], [1.92, 6.06, 9.05], [7.68, 5.74, 10.34], [0.0, 3.82, 11.7], [1.92, 3.84, 13.05], [1.92, 5.76, 14.41], [0.0, 5.76, 15.77], [0.0, 3.84, 17.12], [1.92, 3.84, 18.48], [1.92, 5.76, 19.84], [0.0, 5.76, 21.2], [0.0, 3.84, 22.55], [1.92, 3.84, 23.91], [1.92, 5.76, 25.27], [0.01, 5.76, 26.57], [7.68, 3.84, 27.91], [1.84, 3.95, 29.42], [1.28, 5.78, 30.82], [1.91, 7.53, 8.83], [1.92, 5.5, 7.68], [5.76, 2.22, 9.05], [3.84, 1.9, 10.34], [3.84, 7.66, 11.7], [5.76, 0.0, 13.05], [5.76, 1.92, 14.41], [3.84, 1.92, 15.77], [3.84, 0.0, 17.12], [5.76, 0.0, 18.48], [5.76, 1.92, 19.84], [3.84, 1.92, 21.2], [3.84, 0.0, 22.55], [5.76, 0.0, 23.91], [5.76, 1.92, 25.27], [3.83, 1.92, 26.7], [3.84, 7.68, 28.11], [5.85, 0.09, 29.39], [6.4, 1.9, 30.82], [5.75, 3.69, 8.83], [5.76, 1.66, 7.68], [5.76, 6.06, 9.05], [3.84, 5.74, 10.34], [3.84, 3.82, 11.7], [5.76, 3.84, 13.05], [5.76, 5.76, 14.41], [3.84, 5.76, 15.77], [3.84, 3.84, 17.12], [5.76, 3.84, 18.48], [5.76, 5.76, 19.84], [3.84, 5.76, 21.2], [3.84, 3.84, 22.55], [5.76, 3.84, 23.91], [5.76, 5.76, 25.27], [3.85, 5.76, 26.7], [3.84, 3.84, 28.12], [5.84, 3.73, 29.42], [6.7, 5.75, 30.2], [5.75, 7.53, 8.83], [5.76, 5.5, 7.68], [3.83, 0.01, 52.89], [3.83, 0.01, 51.94], [3.06, 1.55, 51.07], [2.29, 6.93, 51.07], [1.53, 0.78, 50.2], [1.51, 0.78, 49.24], [3.81, 0.01, 48.74], [3.82, 0.01, 47.78], [3.05, 1.55, 46.91], [2.28, 6.93, 46.91], [1.52, 0.78, 46.04], [1.52, 0.78, 45.07], [3.82, 0.02, 44.58], [3.82, 0.01, 43.62], [3.05, 1.55, 42.75], [2.28, 6.93, 42.75], [1.52, 0.78, 41.88], [1.52, 0.78, 40.92], [3.82, 0.02, 40.43], [3.82, 0.01, 39.46], [3.05, 1.55, 38.59], [2.28, 6.93, 38.59], [1.52, 0.78, 37.72], [1.53, 0.76, 36.76], [3.82, 7.7, 36.26], [3.83, 0.02, 35.3], [3.07, 1.53, 34.36], [2.28, 6.91, 34.48], [1.55, 0.75, 33.45], [1.66, 0.43, 32.55], [5.36, 4.62, 52.89], [5.36, 4.62, 51.94], [4.6, 6.16, 51.07], [3.83, 3.85, 51.07], [3.06, 5.39, 50.2], [3.05, 5.39, 49.24], [5.35, 4.62, 48.74], [5.36, 4.62, 47.78], [4.59, 6.16, 46.91], [3.82, 3.85, 46.91], [3.05, 5.39, 46.04], [3.05, 5.39, 45.07], [5.36, 4.62, 44.58], [5.36, 4.62, 43.62], [4.59, 6.16, 42.75], [3.82, 3.85, 42.75], [3.05, 5.39, 41.88], [3.05, 5.39, 40.92], [5.36, 4.62, 40.43], [5.36, 4.62, 39.46], [4.59, 6.16, 38.59], [3.82, 3.85, 38.59], [3.05, 5.39, 37.72], [3.04, 5.37, 36.76], [5.42, 4.72, 36.19], [5.39, 4.67, 35.23], [4.59, 6.18, 34.36], [3.83, 3.86, 34.41], [3.06, 5.4, 33.6], [2.92, 5.42, 32.64], [0.76, 6.15, 52.89], [0.76, 6.16, 51.94], [7.67, 0.01, 51.07], [6.9, 5.39, 51.07], [6.14, 6.93, 50.2], [6.12, 6.92, 49.24], [0.74, 6.16, 48.74], [0.75, 6.16, 47.78], [7.66, 0.01, 46.91], [6.89, 5.39, 46.91], [6.13, 6.93, 46.04], [6.13, 6.93, 45.07], [0.75, 6.16, 44.58], [0.75, 6.16, 43.62], [7.66, 0.01, 42.75], [6.89, 5.39, 42.75], [6.13, 6.93, 41.88], [6.13, 6.93, 40.92], [0.75, 6.16, 40.43], [0.75, 6.16, 39.46], [7.66, 0.01, 38.59], [6.89, 5.39, 38.59], [6.13, 6.93, 37.72], [6.1, 6.95, 36.76], [0.59, 6.16, 36.19], [0.7, 6.16, 35.24], [7.67, 0.02, 34.32], [6.88, 5.42, 34.26], [6.1, 6.97, 33.46], [6.0, 7.29, 32.56], [2.29, 3.08, 52.89], [2.29, 3.09, 51.94], [1.52, 4.62, 51.07], [0.76, 2.32, 51.07], [7.67, 3.85, 50.2], [7.66, 3.85, 49.24], [2.28, 3.08, 48.74], [2.28, 3.09, 47.78], [1.52, 4.62, 46.91], [0.75, 2.32, 46.91], [7.66, 3.85, 46.04], [7.66, 3.86, 45.07], [2.28, 3.09, 44.58], [2.28, 3.09, 43.62], [1.52, 4.62, 42.75], [0.75, 2.32, 42.75], [7.66, 3.85, 41.88], [7.66, 3.86, 40.92], [2.28, 3.09, 40.43], [2.28, 3.09, 39.46], [1.52, 4.62, 38.59], [0.75, 2.32, 38.59], [7.66, 3.85, 37.72], [7.66, 3.86, 36.76], [2.23, 2.99, 36.19], [2.26, 3.05, 35.23], [1.5, 4.62, 34.41], [0.77, 2.3, 34.26], [7.67, 3.86, 33.48], [-0.01, 3.87, 32.52], [6.9, 1.54, 52.89], [6.9, 1.55, 51.94], [6.13, 3.09, 51.07], [5.36, 0.78, 51.07], [4.6, 2.32, 50.2], [4.59, 2.31, 49.24], [6.89, 1.55, 48.74], [6.89, 1.55, 47.78], [6.12, 3.09, 46.91], [5.36, 0.78, 46.91], [4.59, 2.32, 46.04], [4.59, 2.32, 45.07], [6.89, 1.55, 44.58], [6.89, 1.55, 43.62], [6.12, 3.09, 42.75], [5.36, 0.78, 42.75], [4.59, 2.32, 41.88], [4.59, 2.32, 40.92], [6.89, 1.55, 40.43], [6.89, 1.55, 39.46], [6.12, 3.09, 38.59], [5.36, 0.78, 38.59], [4.59, 2.32, 37.72], [4.59, 2.33, 36.76], [7.06, 1.56, 36.19], [6.96, 1.56, 35.24], [6.16, 3.1, 34.41], [5.37, 0.8, 34.48], [4.6, 2.32, 33.59], [4.74, 2.29, 32.64]], "largest_force_eV_per_A": 0.024}, "run_times": ["structure search with the learned potential PET-MAD and D3 (226 atoms): 833 s on 16 vCPUs (Intel Xeon).", "r²SCAN+rVV10 potentials and edges of a bulk crystal in our DFT code, 2 runs (2 to 6 atoms): 3 to 5 s each on 16 vCPUs (AMD EPYC, Intel Xeon).", "HSE06 band edges of a bulk crystal in our DFT code, 2 runs (2 to 6 atoms): 5 to 6 s each on 16 vCPUs (AMD EPYC, Intel Xeon).", "r²SCAN+rVV10 relaxation of a slab in our DFT code, 3 runs (76 to 226 atoms): 36 to 321 s each on 16 vCPUs (AMD EPYC).", "r²SCAN+rVV10 single point of a slab in our DFT code, 3 runs (76 to 226 atoms): 39 to 313 s each on 16 vCPUs (AMD EPYC)."]}